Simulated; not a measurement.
{"formula": "Ca3La2Ir3O14", "space_group": "C2/m", "property": "phonon spectrum", "method": {"name": "harmonic phonons by finite displacements in r²SCAN", "program": "Our DFT code for the forces and phonopy 4.13 for the interpolation, with our own scripts for the force constants and sums", "known_error": "In our tests of r²SCAN, 11 of 136 crystals with a measured structure had an imaginary mode, and in 7 crystals whose lowest mode was at 20i to 73i cm⁻¹, VASP's lay within 9 cm⁻¹ of it."}, "notes": ["The force constants are from frozen waves at 6 distinct wavevectors, on a superlattice that is at least 14 Å across.", "The electrons are smeared by 0.15 eV, which weakens any anomaly that comes from the Fermi surface.", "The zone's boundary is listed only where a wave doubles the cell.", "The k-points can move a metal's low modes far: in our tests a denser mesh raised one by half in one metal, and made a large imaginary one real in another.", "The spectrum is that of this magnetic state, and weak moments that the real metal lacks could hide an instability.", "The dispersion's lines are in the reciprocal axes of the conventional cell, and run from Γ up to the wave that doubles the primitive cell. A point with * is interpolated, which is least sure for the lowest branches, and can make a real mode imaginary.", "A negative frequency is an imaginary one.", "Wavevectors q are in the reciprocal axes of the conventional cell.", "The values leave out spin–orbit coupling.", "The remaining notes are on the crystal's structure and ground state.", "Without a U, r²SCAN can turn an insulating oxide or halide with moments into a metal.", "The magnetic orders were compared without spin–orbit coupling, which is strong on Ir, and can change which is lowest.", "r²SCAN can give a metal moments that are too large, or that the real one lacks, and can choose the wrong order."], "caution": "Some of these results are doubtful; see the notes after them.", "values": {"has_imaginary_modes": true, "most_imaginary_frequency_cm-1": -66, "most_imaginary_at": "q = (1, 0, 0)", "highest_frequency_cm-1": 746, "optical_frequencies_at_gamma_cm-1": [57, 60, 76, 92, 97, 99, 101, 127, 127, 138, 139, 144, 149, 160, 164, 174, 196, 196, 200, 217, 229, 235, 246, 250, 260, 272, 281, 302, 304, 316, 324, 326, 331, 340, 347, 347, 363, 364, 376, 378, 388, 389, 389, 398, 434, 442, 449, 460, 495, 499, 499, 548, 557, 576, 580, 593, 612, 630, 634, 639, 694, 703, 723], "frequencies_at_zone_boundary_cm-1": {"q = (1, 0, 0)": [-66, 61, 78, 86, 89, 92, 100, 103, 116, 116, 126, 138, 140, 145, 146, 160, 160, 164, 188, 193, 205, 211, 217, 238, 241, 247, 253, 255, 267, 268, 290, 301, 309, 316, 333, 333, 345, 351, 355, 363, 377, 378, 383, 386, 400, 400, 402, 405, 409, 429, 443, 483, 489, 495, 546, 562, 578, 589, 603, 626, 637, 639, 673, 682, 699, 712], "q = (0, 0, 1/2)": [-60, 59, 68, 69, 75, 88, 88, 97, 104, 109, 132, 135, 144, 148, 150, 151, 152, 157, 173, 181, 201, 222, 235, 240, 245, 249, 250, 257, 269, 274, 281, 306, 307, 319, 337, 339, 348, 353, 358, 364, 367, 369, 375, 379, 390, 402, 404, 411, 436, 462, 478, 488, 493, 513, 542, 559, 582, 587, 608, 624, 630, 633, 636, 697, 702, 746], "q = (1/2, 1/2, 1/2)": [55, 60, 80, 86, 92, 101, 102, 103, 106, 123, 128, 133, 138, 140, 149, 152, 157, 177, 184, 186, 208, 211, 217, 229, 237, 255, 256, 261, 274, 277, 293, 306, 323, 334, 338, 341, 343, 349, 356, 363, 367, 374, 383, 389, 394, 395, 406, 407, 417, 443, 455, 486, 486, 516, 554, 573, 598, 599, 601, 627, 635, 658, 666, 675, 708, 719], "q = (1/2, 1/2, 0)": [57, 63, 63, 76, 77, 92, 103, 106, 118, 122, 124, 128, 143, 145, 150, 155, 159, 177, 182, 187, 193, 210, 220, 223, 233, 251, 259, 265, 268, 287, 301, 311, 320, 335, 339, 345, 347, 351, 352, 363, 366, 371, 374, 382, 391, 397, 401, 411, 429, 438, 444, 486, 494, 512, 560, 570, 584, 610, 623, 629, 629, 636, 640, 695, 704, 715], "q = (1, 0, 1/2)": [61, 62, 64, 75, 85, 89, 100, 113, 121, 122, 122, 126, 130, 143, 148, 153, 160, 167, 171, 176, 199, 221, 222, 226, 240, 245, 257, 261, 261, 278, 296, 300, 305, 311, 314, 332, 355, 361, 363, 372, 374, 380, 385, 389, 390, 397, 399, 414, 414, 417, 455, 465, 492, 492, 552, 557, 573, 596, 600, 626, 638, 654, 658, 683, 696, 706]}, "dispersion_cm-1": {"(ζ, 0, 0)": {"ζ = 0": [0, 0, 0, 57, 60, 76, 92, 97, 99, 101, 127, 127, 139, 139, 145, 149, 160, 164, 174, 196, 196, 200, 217, 229, 235, 246, 250, 260, 272, 281, 302, 304, 316, 324, 326, 331, 340, 347, 347, 363, 364, 376, 378, 388, 389, 389, 398, 434, 442, 449, 460, 495, 499, 499, 548, 557, 576, 580, 593, 612, 630, 634, 639, 694, 703, 723], "ζ = 1/2*": [8, 50, 53, 62, 86, 89, 95, 105, 106, 114, 116, 129, 135, 135, 150, 151, 158, 168, 183, 185, 200, 205, 230, 231, 234, 243, 249, 261, 274, 287, 299, 306, 314, 317, 320, 334, 341, 344, 358, 361, 370, 376, 377, 384, 387, 393, 402, 429, 431, 449, 465, 467, 494, 499, 544, 561, 580, 588, 606, 622, 627, 636, 638, 697, 700, 719], "ζ = 1": [-66, 61, 78, 86, 89, 92, 100, 103, 116, 116, 126, 138, 140, 145, 146, 160, 160, 164, 188, 193, 205, 211, 217, 238, 241, 247, 253, 255, 267, 268, 290, 301, 309, 316, 333, 333, 345, 351, 355, 363, 377, 378, 383, 386, 400, 400, 402, 405, 409, 429, 443, 483, 489, 495, 546, 562, 578, 589, 603, 626, 637, 639, 673, 682, 699, 712]}, "(0, ζ, 0)": {"ζ = 0": [0, 0, 0, 57, 60, 76, 92, 97, 99, 101, 127, 127, 139, 139, 145, 149, 160, 164, 174, 196, 196, 200, 217, 229, 235, 246, 250, 260, 272, 281, 302, 304, 316, 324, 326, 331, 340, 347, 347, 363, 364, 376, 378, 388, 389, 389, 398, 434, 442, 449, 460, 495, 499, 499, 548, 557, 576, 580, 593, 612, 630, 634, 639, 694, 703, 723], "ζ = 1/2*": [53, 56, 70, 72, 92, 95, 98, 104, 118, 122, 122, 124, 130, 146, 151, 152, 156, 183, 188, 190, 204, 206, 210, 224, 234, 253, 253, 260, 276, 297, 302, 305, 317, 326, 339, 347, 349, 352, 358, 363, 366, 371, 376, 379, 390, 391, 399, 428, 428, 433, 443, 485, 492, 510, 559, 571, 585, 609, 611, 626, 626, 636, 659, 690, 706, 715], "ζ = 1": [-66, 61, 78, 86, 89, 92, 100, 103, 116, 116, 126, 138, 140, 145, 146, 160, 160, 164, 188, 193, 205, 211, 217, 238, 241, 247, 253, 255, 267, 268, 290, 301, 309, 316, 333, 333, 345, 351, 355, 363, 377, 378, 383, 386, 400, 400, 402, 405, 409, 429, 443, 483, 489, 495, 546, 562, 578, 589, 603, 626, 637, 639, 673, 682, 699, 712]}, "(0, 0, ζ)": {"ζ = 0": [0, 0, 0, 57, 60, 76, 92, 97, 99, 101, 127, 127, 139, 139, 145, 149, 160, 164, 174, 196, 196, 200, 217, 229, 235, 246, 250, 260, 272, 281, 302, 304, 316, 324, 326, 331, 340, 347, 347, 363, 364, 376, 378, 388, 389, 389, 398, 434, 442, 449, 460, 495, 499, 499, 548, 557, 576, 580, 593, 612, 630, 634, 639, 694, 703, 723], "ζ = 1/4*": [19, 39, 41, 61, 67, 82, 96, 96, 97, 99, 129, 132, 139, 143, 148, 149, 159, 166, 175, 184, 202, 209, 223, 231, 241, 244, 250, 258, 268, 280, 302, 304, 315, 318, 332, 336, 342, 349, 353, 362, 364, 372, 376, 384, 391, 394, 404, 418, 440, 459, 470, 485, 497, 510, 545, 560, 582, 586, 602, 615, 628, 631, 634, 696, 702, 735], "ζ = 1/2": [-60, 59, 68, 69, 75, 88, 88, 97, 104, 109, 132, 135, 144, 148, 150, 151, 152, 157, 173, 181, 201, 222, 235, 240, 245, 249, 250, 257, 269, 274, 281, 306, 307, 319, 337, 339, 348, 353, 358, 364, 367, 369, 375, 379, 390, 402, 404, 411, 436, 462, 478, 488, 493, 513, 542, 559, 582, 587, 608, 624, 630, 633, 636, 697, 702, 746]}}, "density_of_states": {"bin_width_cm-1": 40, "percent_of_modes": [0, 5, 9, 10, 7, 6, 7, 6, 9, 11, 5, 3, 4, 2, 4, 6, 2, 4, 1], "percent_imaginary": 0.3}, "mean_frequency_cm-1": null, "zero_point_energy_meV_per_atom": null, "vibrational_entropy_J_per_K_mol_atoms": null, "isochoric_heat_capacity_J_per_K_mol_atoms": null}, "structure": {"cell": {"a": 12.807, "b": 7.485, "c": 7.398, "beta": 124.96}, "sites": [["Ca", "2a", 0, 0, 0], ["Ca", "2b", 0, 0.5, 0], ["Ca", "2c", 0, 0, 0.5], ["La", "4e", 0.25, 0.25, 0], ["Ir", "2d", 0, 0.5, 0.5], ["Ir", "4f", 0.25, 0.25, 0.5], ["O", "4i", 0.1204, 0, 0.8661], ["O", "4i", 0.1939, 0, 0.4701], ["O", "4i", 0.4082, 0, 0.1854], ["O", "8j", 0.1126, 0.2959, 0.542], ["O", "8j", 0.1365, 0.2671, 0.1882]], "relaxed_in": "r²SCAN", "starting_structure": "a guess, made by putting other elements into another crystal's structure, and relaxing or resizing it with learned potentials"}, "ground_state": {"method": "r²SCAN", "program": "our DFT code", "energy_above_hull_meV_per_atom": 0, "magnetic_order": "antiferromagnetic"}, "notes_on_the_results": {"notes": ["The imaginary modes weren't calculated again with more k-points, although too few can make one where the bands are steep.", "There are imaginary modes at 2 of the 6 wavevectors that were calculated. The lowest calculated mode is 66i cm⁻¹ at the zone-boundary point q = (1, 0, 0). It has 50% of its kinetic energy on Ca and 49% on O. So in r²SCAN the crystal would distort at 0 K, but that functional can invent such a mode in a magnetic metal. In our test it gave a stable ferromagnet (hcp Co) a mode of about 250i cm⁻¹ in two codes, where PBEsol has a real one at 266 cm⁻¹.", "The sums over the modes don't count as values, since they need every mode to be real. With every imaginary mode, which is 0.3% of all, taken as a real one of the same size, the sums over the zone give a mean frequency of 327 cm⁻¹, a zero-point energy of 60.9 meV per atom, and at 298 K an entropy of 21.5 and a heat capacity of 19.8 J/(K·mol of atoms). The lowest gap in the spectrum runs from 518 to 542 cm⁻¹.", "It's calculated as a metal, without LO–TO splitting, so if the real crystal has a gap, the top of each band of modes may be too low.", "The forces are those of its calculated antiferromagnetic order at 0 K.", "The remaining notes are on the crystal's structure and ground state.", "Spin–orbit coupling takes the ground state's density of states at the Fermi level from 0.07 to 0.17 per eV per atom."]}, "run_times": {"this_property": ["Our DFT code, r²SCAN single point, 178 runs (spin-polarised): from 68 s (44 atoms, 64 k-points) to 7.8 min (88 atoms, 32 k-points) on 16 vCPUs (Intel Xeon), summing to 11 h.", "phonopy, phonon spectrum and thermal properties from given force constants (22 atoms): 2 s on 4 vCPUs (Intel Xeon).", "phonopy, phonon density of states from given force constants (22 atoms): 2 s on 4 vCPUs (Intel Xeon).", "phonopy, phonon dispersion from given force constants (22 atoms): 1 s on 4 vCPUs (Intel Xeon).", "Together these used 182 vCPU-hours."]}}